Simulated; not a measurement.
{"series": "Wet etching by HF with H₃O⁺, with 3 further water molecules: Si–OH, with OH or OSiH₃ on the centre", "what_changes": "the number of OSiH₃ groups on the centre", "about": "These values are gathered from the members' own records, and the series may have further members that aren't given here. A pair of members is compared in the methods that have both. The methods disagree on it if two put it in opposite orders, each by more than any stated margin, and it's otherwise too close to tell if one is within that margin. Signs are counted likewise. A percentage is null where the mean size is within the margin. Agreement between methods doesn't show that they're right.", "quantities": [{"quantity": "the free-energy barrier at 25 °C, in kJ/mol, as the largest rise from the separate reactants, their complex or an intermediate", "methods_and_checks": ["Each cluster is a free molecule, whose name gives the bond that breaks after a dash, or as atoms 1 and 2 of its SMILES, and one step's rate isn't a film's etch rate. The functionals' values are def2-TZVPD single points by PySCF 2.15.1, in SMD water unless another continuum is named, on B3LYP-D4's structures, which a learned potential proposed, and with B3LYP-D4's vibrations. Any CCSD(T) is Psi4 1.11's DLPNO, with MP2's correction to the basis limit and ωB97M-V's solvation. The separate reactants are the cluster alone, and the etchant with its waters, each at 1 mol/L but for water, which is pure. Every method's barrier is along the path whose top is the lowest found by ωB97M-V, though it may start from a minimum beside that path, and every method's highest free energy is on that same path, which needn't be the lowest by the other methods. These calculations missed their check against measurements. ωB97M-V's barriers are 13 kJ/mol (17%) off on average for molecules in water, and order 49 of 53 clearly different pairs rightly, but its differences are about as far off as the measured ones are large. Against films' etch rates it's 27 kJ/mol (30%) off for Si, Ge and their compounds, and 44 (54%) too low for metals' oxides. It orders only 24 of 35 clear pairs of films rightly, and wrongly makes nitride faster than silica in dilute HF, and Ge slower than Si in H₂O₂.", "The etchant's parts start together, and the cost of bringing them together from a dilute bath is left out."], "members": [{"member": "Si(OH)₃–OH", "note": "Associative. Its zero leaves out the coming together of HF and H₃O⁺ from a dilute bath, whose free energy is +21 kJ/mol by ωB97M-V at 1 mol/L, from three waters round each.", "ωB97M-V": 59.3, "PBE0-D3(BJ)": 61.9, "r²SCAN-D4": 53.4, "LC-ωPBE-D3(BJ)": 63.6, "CCSD(T)": 67.3, "ωB97M-V in C-PCM": 66.6}, {"member": "Si(OSiH₃)(OH)₂–OH", "note": "Associative. Its zero leaves out the coming together of HF and H₃O⁺ from a dilute bath, whose free energy is +21 kJ/mol by ωB97M-V at 1 mol/L, from three waters round each.", "ωB97M-V": 63.8, "PBE0-D3(BJ)": 67.8, "r²SCAN-D4": 59.5, "LC-ωPBE-D3(BJ)": 69.5, "ωB97M-V in C-PCM": 72.3}, {"member": "Si(OSiH₃)₂(OH)–OH", "note": "Associative. Its zero leaves out the coming together of HF and H₃O⁺ from a dilute bath, whose free energy is +21 kJ/mol by ωB97M-V at 1 mol/L, from three waters round each.", "ωB97M-V": 66.5, "PBE0-D3(BJ)": 73.2, "r²SCAN-D4": 64.9, "LC-ωPBE-D3(BJ)": 76.3, "CCSD(T)": 73.8, "ωB97M-V in C-PCM": 78.1}, {"member": "Si(OSiH₃)₃–OH", "note": "Associative. Its zero leaves out the coming together of HF and H₃O⁺ from a dilute bath, whose free energy is +21 kJ/mol by ωB97M-V at 1 mol/L, from three waters round each.", "ωB97M-V": 71.9, "PBE0-D3(BJ)": 77.3, "r²SCAN-D4": 67.5, "LC-ωPBE-D3(BJ)": 77.4, "CCSD(T)": 82.5, "ωB97M-V in C-PCM": 80.7}], "agreement": {"margin": 4.0, "all methods": {"on_each_member's_sign": {"agree": 4, "disagree": 0}, "on_each_pair's_order": {"agree": 4, "disagree": 0, "too_close_to_tell": 2}}, "PBE0-D3(BJ) against ωB97M-V": {"on_each_member's_sign": {"agree": 4, "disagree": 0}, "on_each_pair's_order": {"agree": 5, "disagree": 0, "too_close_to_tell": 1}, "mean_difference": 4.67, "mean_absolute_difference_as_percent_of_the_mean_size": 7.2, "mean_absolute_difference_in_changes_between_members_as_percent_of_their_mean_size": 33.8}, "r²SCAN-D4 against ωB97M-V": {"on_each_member's_sign": {"agree": 4, "disagree": 0}, "on_each_pair's_order": {"agree": 4, "disagree": 0, "too_close_to_tell": 2}, "mean_difference": -4.05, "mean_absolute_difference_as_percent_of_the_mean_size": 6.2, "mean_absolute_difference_in_changes_between_members_as_percent_of_their_mean_size": 32.1}, "LC-ωPBE-D3(BJ) against ωB97M-V": {"on_each_member's_sign": {"agree": 4, "disagree": 0}, "on_each_pair's_order": {"agree": 4, "disagree": 0, "too_close_to_tell": 2}, "mean_difference": 6.33, "mean_absolute_difference_as_percent_of_the_mean_size": 9.7, "mean_absolute_difference_in_changes_between_members_as_percent_of_their_mean_size": 41.2}, "ωB97M-V in C-PCM against ωB97M-V": {"on_each_member's_sign": {"agree": 4, "disagree": 0}, "on_each_pair's_order": {"agree": 4, "disagree": 0, "too_close_to_tell": 2}, "mean_difference": 9.05, "mean_absolute_difference_as_percent_of_the_mean_size": 13.8, "mean_absolute_difference_in_changes_between_members_as_percent_of_their_mean_size": 32.6}, "CCSD(T) against ωB97M-V": {"on_each_member's_sign": {"agree": 3, "disagree": 0}, "on_each_pair's_order": {"agree": 3, "disagree": 0}, "mean_difference": 8.63, "mean_absolute_difference_as_percent_of_the_mean_size": 13.1, "mean_absolute_difference_in_changes_between_members_as_percent_of_their_mean_size": 26.2}}}, {"quantity": "the path's highest free energy above the separate reactants at 25 °C, in kJ/mol", "methods_and_checks": ["Each cluster is a free molecule, whose name gives the bond that breaks after a dash, or as atoms 1 and 2 of its SMILES, and one step's rate isn't a film's etch rate. The functionals' values are def2-TZVPD single points by PySCF 2.15.1, in SMD water unless another continuum is named, on B3LYP-D4's structures, which a learned potential proposed, and with B3LYP-D4's vibrations. Any CCSD(T) is Psi4 1.11's DLPNO, with MP2's correction to the basis limit and ωB97M-V's solvation. The separate reactants are the cluster alone, and the etchant with its waters, each at 1 mol/L but for water, which is pure. Every method's barrier is along the path whose top is the lowest found by ωB97M-V, though it may start from a minimum beside that path, and every method's highest free energy is on that same path, which needn't be the lowest by the other methods. These calculations missed their check against measurements. ωB97M-V's barriers are 13 kJ/mol (17%) off on average for molecules in water, and order 49 of 53 clearly different pairs rightly, but its differences are about as far off as the measured ones are large. Against films' etch rates it's 27 kJ/mol (30%) off for Si, Ge and their compounds, and 44 (54%) too low for metals' oxides. It orders only 24 of 35 clear pairs of films rightly, and wrongly makes nitride faster than silica in dilute HF, and Ge slower than Si in H₂O₂.", "The etchant's parts start together, and the cost of bringing them together from a dilute bath is left out."], "members": [{"member": "Si(OH)₃–OH", "ωB97M-V": 59.3, "PBE0-D3(BJ)": 61.9, "r²SCAN-D4": 53.4, "LC-ωPBE-D3(BJ)": 63.6, "CCSD(T)": 67.3, "ωB97M-V in C-PCM": 66.6}, {"member": "Si(OSiH₃)(OH)₂–OH", "ωB97M-V": 63.8, "PBE0-D3(BJ)": 67.8, "r²SCAN-D4": 59.5, "LC-ωPBE-D3(BJ)": 69.5, "ωB97M-V in C-PCM": 72.3}, {"member": "Si(OSiH₃)₂(OH)–OH", "ωB97M-V": 66.5, "PBE0-D3(BJ)": 73.2, "r²SCAN-D4": 64.9, "LC-ωPBE-D3(BJ)": 76.3, "CCSD(T)": 73.8, "ωB97M-V in C-PCM": 78.1}, {"member": "Si(OSiH₃)₃–OH", "ωB97M-V": 71.9, "PBE0-D3(BJ)": 77.3, "r²SCAN-D4": 67.5, "LC-ωPBE-D3(BJ)": 77.4, "CCSD(T)": 82.5, "ωB97M-V in C-PCM": 80.7}], "agreement": {"margin": 4.0, "all methods": {"on_each_member's_sign": {"agree": 4, "disagree": 0}, "on_each_pair's_order": {"agree": 4, "disagree": 0, "too_close_to_tell": 2}}, "PBE0-D3(BJ) against ωB97M-V": {"on_each_member's_sign": {"agree": 4, "disagree": 0}, "on_each_pair's_order": {"agree": 5, "disagree": 0, "too_close_to_tell": 1}, "mean_difference": 4.67, "mean_absolute_difference_as_percent_of_the_mean_size": 7.2, "mean_absolute_difference_in_changes_between_members_as_percent_of_their_mean_size": 33.8}, "r²SCAN-D4 against ωB97M-V": {"on_each_member's_sign": {"agree": 4, "disagree": 0}, "on_each_pair's_order": {"agree": 4, "disagree": 0, "too_close_to_tell": 2}, "mean_difference": -4.05, "mean_absolute_difference_as_percent_of_the_mean_size": 6.2, "mean_absolute_difference_in_changes_between_members_as_percent_of_their_mean_size": 32.1}, "LC-ωPBE-D3(BJ) against ωB97M-V": {"on_each_member's_sign": {"agree": 4, "disagree": 0}, "on_each_pair's_order": {"agree": 4, "disagree": 0, "too_close_to_tell": 2}, "mean_difference": 6.33, "mean_absolute_difference_as_percent_of_the_mean_size": 9.7, "mean_absolute_difference_in_changes_between_members_as_percent_of_their_mean_size": 41.2}, "ωB97M-V in C-PCM against ωB97M-V": {"on_each_member's_sign": {"agree": 4, "disagree": 0}, "on_each_pair's_order": {"agree": 4, "disagree": 0, "too_close_to_tell": 2}, "mean_difference": 9.05, "mean_absolute_difference_as_percent_of_the_mean_size": 13.8, "mean_absolute_difference_in_changes_between_members_as_percent_of_their_mean_size": 32.6}, "CCSD(T) against ωB97M-V": {"on_each_member's_sign": {"agree": 3, "disagree": 0}, "on_each_pair's_order": {"agree": 3, "disagree": 0}, "mean_difference": 8.63, "mean_absolute_difference_as_percent_of_the_mean_size": 13.1, "mean_absolute_difference_in_changes_between_members_as_percent_of_their_mean_size": 26.2}}}]}